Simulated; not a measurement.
{"formula": "Ti4AgSi4", "space_group": "C2/m", "property": "Bader charges", "method": {"name": "r²SCAN, with Bader's analysis of the density", "program": "our DFT code", "known_error": "In our tests on over 100 crystals, our DFT code's and VASP's mean charges of an element differed by 0.01 e in the median, and by about 0.3 e at most, in perchlorates, where our DFT code's match a calculation with all the electrons."}, "notes": ["Sites are numbered by element in the order of the structure's list, and are given only where an element's atoms differ by 0.05 e or more.", "A Bader charge is not an oxidation state: in a salt it's usually smaller, and in an alloy it also counts how the atoms share the space.", "Our own script averages the atoms' charges, and gives any maximum of the density on a bond between two like atoms of a non-metal or metalloid to those atoms.", "Electrons between the atoms, as in an electride, count as an atom's unless the density has a maximum there."], "structure": {"cell": {"a": 9.29, "b": 3.723, "c": 8.54, "beta": 111.73}, "sites": [["Ti", "4i", 0.0987, 0, 0.3836], ["Ti", "4i", 0.2448, 0, 0.8329], ["Ag", "2a", 0, 0, 0], ["Si", "4i", 0.3743, 0, 0.3909], ["Si", "4i", 0.454, 0, 0.1618]], "relaxed_in": "r²SCAN", "starting_structure": "a guess, made by putting other elements into a known structure and scaling its cell"}, "values": {"mean_charges_e": {"Ti": 1.29, "Ag": -0.79, "Si": -1.1}, "charges_of_unlike_sites_e": {"Si1": -1.22, "Si2": -0.97}, "mean_basin_volumes_Å3": {"Ti": 10.9, "Ag": 18.4, "Si": 18.8}}, "ground_state": {"method": "r²SCAN", "program": "our DFT code", "energy_above_hull_meV_per_atom": 125, "magnetic_order": "none"}, "run_times": {"this_property": ["Our DFT code, r²SCAN single point with Bader charges (9 atoms, 675 k-points): 14 s on 16 vCPUs (AMD EPYC)."]}}